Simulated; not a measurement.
{"material": "P-3c1 Mg₄Ta₂O₉(0001) on R-3m Sr₃P₂O₈(0001)", "family": "junctions of semiconductors and insulators", "design": {"substrate": "Sr3P2O8", "film": "Mg4Ta2O9", "fit": 1}, "method": "One abrupt interface between two stoichiometric slabs in vacuum, at 0 K, with the film strained to the substrate. Indices are on the axes of each space group's standard setting. Each crystal was relaxed beforehand in r²SCAN+rVV10 in VASP. The learned potential PET-MAD ranked its faces and endings, and with D3 chose the arrangement, and but for magnetic metals and some other magnets set the film's thinning and inner displacements and each slab's far face, which DFT holds as they are. r²SCAN+rVV10 in our DFT code (PAW, 480 eV, dipole correction) relaxed up to 6 Å on each side of the interface, and the same atoms of each slab alone, for up to three pairs of endings. The values are those of the pair with the highest work of separation less the cost of its two cuts, which is the potential's less what the bare slabs gain in DFT. Band edges are those of the unstrained bulk crystals in HSE06, plus any spin–orbit shift from r²SCAN in VASP, lined up by the atoms' potentials in each slab's middle, and followed to the interface along any field there.", "check_against_measurements": {"summary": "The valence offsets were compared with published measurements on 103 pairs, whatever face was measured, and the conduction offsets on 40, many of them derived from measured gaps. They were 0.91 and 0.93 eV off (root mean square). Half of the valence offsets were within 0.38 eV, but 19 missed by over 1 eV, and the worst by 3.9 eV. Sorted afterwards, those with a face that is said to be made neutral by a partly filled plane, or with a warning of a field, did no better than predicting no change, and those with a gap of over 6 eV were about 1.2 eV off. The work and the dipole are unchecked. About a fifth of the library was added after this comparison: most of its magnets, ordered alloys and semimetals, every crystal of over 24 atoms, and those with Pr, Nd or a noble gas.", "properties": {"valence offset": {"bar": "missed, with a mean error in a change of 0.92 eV, against a bar of 0.35 and 1.76 for predicting no change", "least_change_taken_as_resolved": "0.95 eV"}, "conduction offset": {"bar": "missed, with a mean error in a change of 0.70 eV, against a bar of 0.35 and 1.42 for predicting no change", "least_change_taken_as_resolved": "0.95 eV"}}}, "known_limit": "Our DFT code often warns that a k-mesh, which is shifted off Γ, lacks the crystal's symmetry. For 107 bulk crystals with that warning, the HSE06 gaps were within 0.1 eV of VASP's. Its effect on the slabs is untested.", "warnings": ["Only those faces of Mg₄Ta₂O₉ that have small cells were tried, so it may have one of lower energy.", "Nothing tests how far the two crystals would react in time, or whether this interface could be grown. Other faces, endings or oxygen contents can give very different values."], "substrate": {"formula": "Sr3P2O8", "space_group": "R-3m", "lattice_lengths_A": [5.363, 5.363, 19.742], "face": "(0001)", "cells_in_the_ending": 1, "outer_planes_before_relaxing": "Sr, O₃ at 0.5 Å, P at 1.1 Å, SrO₂ at 2.5 Å", "on_the_relaxed_bare_face": "each element's outermost atom lies at a depth of 0.0 Å for Sr, 0.4 Å for O and 0.9 Å for P", "hse06_gap_eV": 7.53, "r2scan_rvv10_gap_without_spin_orbit_coupling_eV": 6.48, "spin_orbit_coupling_included": true, "bare_ionisation_energy_eV": 5.41, "bare_electron_affinity_eV": -2.12}, "film": {"formula": "Mg4Ta2O9", "space_group": "P-3c1", "lattice_lengths_A": [5.135, 5.135, 13.96], "face": "(0001)", "cells_in_the_ending": 1, "outer_planes_before_relaxing": "Mg, O₃ at 1.0 Å, Ta at 1.8 Å, Mg at 2.4 Å", "on_the_relaxed_bare_face": "each element's outermost atom lies at a depth of 0.0 Å for Mg, 0.2 Å for O and 0.9 Å for Ta", "note": "The lattice lengths are the unstrained crystal's, and the bare levels the strained film's.", "hse06_gap_eV": 5.89, "r2scan_rvv10_gap_without_spin_orbit_coupling_eV": 4.82, "spin_orbit_coupling_included": true, "bare_ionisation_energy_eV": 7.31, "bare_electron_affinity_eV": 1.42}, "fit": "1 cell of Mg₄Ta₂O₉(0001) on 1 of Sr₃P₂O₈(0001), with [1-210] along [1-210], in 24.9 Å² and 84 atoms; the film is strained by +4.4% and +4.4% in the plane and −2.1% along its normal", "values": {"valence_offset_eV": 0.13, "conduction_offset_eV": -1.52, "work_of_separation_J_per_m2": 1.61, "shortest_distance_across_A": 2.35, "interface_dipole_eV": 2.02, "alignment": "between types I and II, as the two valence edges are nearly level"}, "standard_errors": {}, "definitions": {"valence_offset_eV": "The film's valence edge less the substrate's.", "conduction_offset_eV": "The film's conduction edge less the substrate's.", "work_of_separation_J_per_m2": "The energy to part the interface into two relaxed slabs, with the film still strained.", "shortest_distance_across_A": "The shortest distance between an atom of the substrate and one of the film.", "interface_dipole_eV": "How far joining raises the film's levels against the substrate's, from where a common vacuum level puts them."}, "search": ["the learned potential PET-MAD, with D3's dispersion, relaxed 32 placings, and has a work of separation of 1.68 J/m² for this one", "Sr₃P₂O₈ ends, before relaxing and in one cell of its face, in Sr, O₃ at 0.5 Å, P at 1.1 Å, SrO₂ at 2.5 Å", "Mg₄Ta₂O₉ ends, before relaxing and in one cell of its face, in Mg, O₃ at 1.0 Å, Ta at 1.8 Å, Mg at 2.4 Å"], "other_endings": [], "bonding": "shortest distance across 2.35 Å (Mg–O, the film's atom first); contacts within 1.17 times their covalent radii and 0.7 Å of both atoms' shortest: Mg–O 12.0 per nm² at 2.35 Å, O–Sr 12.0 per nm² at 2.60 Å", "structure": {"cell_A": [[5.363, 0.0, 0.0], [-2.682, 4.645, 0.0], [0.0, 0.0, 51.84]], "symbols": "Sr O O O P O Sr O P O O O Sr Sr O O O P O Sr O P O O O Sr Sr O O O P O Sr O P O O O Sr Mg O O O Ta Mg O O O Mg Ta O O O Mg Mg O O O Ta Mg O O O Mg Ta O O O Mg Mg O O O Ta Mg O O O Mg Ta O O O Mg", "substrate_atoms": 39, "positions_from_the_learned_potential_A": [[-2.68, 4.64, 6.73], [3.94, 2.27, 7.1], [1.43, 2.28, 7.1], [2.67, 0.1, 7.09], [2.68, 1.55, 7.63], [2.68, 4.64, 9.03], [0.0, 3.1, 9.04], [2.68, 1.54, 9.17], [2.68, 4.64, 10.57], [1.42, 3.92, 11.08], [-1.42, 3.91, 11.08], [0.0, 1.46, 11.07], [2.68, 1.55, 11.6], [-0.0, 3.1, 13.15], [1.26, 0.73, 13.69], [4.11, 0.73, 13.69], [2.68, 3.19, 13.69], [2.68, 4.64, 14.22], [0.0, 3.1, 15.59], [2.68, 1.55, 15.67], [2.68, 4.64, 15.75], [0.0, 3.1, 17.11], [-1.26, 2.37, 17.64], [1.26, 2.37, 17.64], [-0.0, 4.55, 17.64], [-2.68, 4.64, 18.18], [2.68, 1.55, 19.73], [1.26, 3.82, 20.28], [-1.26, 3.83, 20.28], [-0.01, 1.64, 20.28], [-0.0, 3.09, 20.8], [2.69, 1.55, 22.2], [2.68, 4.64, 22.23], [-0.0, 3.09, 22.33], [2.68, 1.55, 23.72], [1.48, 0.7, 24.24], [4.01, 0.94, 24.25], [2.54, 3.01, 24.24], [-0.01, 3.1, 24.79], [-0.01, 3.1, 45.11], [3.45, 3.09, 44.9], [3.62, 0.1, 44.9], [0.94, 1.45, 44.9], [2.67, 1.55, 44.14], [2.67, 4.64, 43.61], [1.92, 0.21, 42.65], [4.2, 1.56, 42.65], [1.89, 2.87, 42.65], [-0.01, 3.1, 41.8], [2.67, 1.55, 41.17], [0.91, 1.68, 40.38], [0.75, 4.61, 40.38], [-1.7, 3.0, 40.38], [2.67, 4.64, 39.48], [-0.01, 3.1, 38.98], [4.42, 1.41, 38.08], [1.91, 3.13, 38.08], [1.68, 0.1, 38.07], [2.67, 1.55, 37.31], [5.35, 0.0, 36.6], [3.42, 2.87, 35.81], [1.15, 1.54, 35.81], [3.44, 0.24, 35.81], [-0.01, 3.1, 35.03], [2.67, 1.55, 34.32], [-0.75, 4.6, 33.55], [1.66, 2.99, 33.55], [-0.95, 1.71, 33.54], [5.35, 0.0, 32.65], [-0.01, 3.1, 32.14], [3.41, 3.14, 31.25], [3.68, 0.11, 31.25], [0.92, 1.4, 31.25], [2.67, 1.55, 30.48], [5.35, 0.0, 29.76], [1.92, 0.23, 28.99], [4.18, 1.56, 28.99], [1.9, 2.86, 28.99], [-0.02, 3.1, 28.14], [2.67, 1.55, 27.51], [0.91, 1.63, 26.74], [0.79, 4.63, 26.74], [-1.74, 3.03, 26.74], [2.67, 4.64, 25.88]], "relaxed_positions_A": [[-2.68, 4.64, 6.73], [3.94, 2.27, 7.1], [1.43, 2.28, 7.1], [2.67, 0.1, 7.09], [2.68, 1.55, 7.63], [2.68, 4.64, 9.03], [0.0, 3.1, 9.04], [2.68, 1.54, 9.17], [2.68, 4.64, 10.57], [1.42, 3.92, 11.08], [-1.42, 3.91, 11.08], [0.0, 1.46, 11.07], [2.68, 1.55, 11.6], [0.0, 3.1, 13.15], [1.26, 0.73, 13.69], [4.11, 0.73, 13.69], [2.68, 3.19, 13.69], [2.68, 4.64, 14.22], [0.0, 3.1, 15.59], [2.68, 1.55, 15.67], [2.68, 4.64, 15.75], [0.0, 3.1, 17.11], [-1.26, 2.37, 17.64], [1.26, 2.37, 17.64], [0.0, 4.55, 17.64], [-2.68, 4.64, 18.18], [2.68, 1.55, 19.73], [1.26, 3.82, 20.26], [-1.26, 3.83, 20.27], [-0.0, 1.64, 20.26], [-0.0, 3.1, 20.8], [2.68, 1.55, 22.18], [2.68, 4.65, 22.23], [0.0, 3.1, 22.32], [2.68, 1.55, 23.71], [1.48, 0.7, 24.22], [4.01, 0.94, 24.23], [2.54, 3.01, 24.22], [-0.01, 3.1, 24.8], [-0.01, 3.09, 45.12], [3.46, 3.09, 44.9], [3.62, 0.1, 44.91], [0.95, 1.45, 44.91], [2.68, 1.54, 44.14], [2.68, 4.64, 43.62], [1.92, 0.21, 42.66], [4.21, 1.56, 42.66], [1.89, 2.87, 42.66], [-0.01, 3.1, 41.81], [2.67, 1.55, 41.18], [0.92, 1.68, 40.39], [0.75, 4.61, 40.39], [-1.7, 3.0, 40.39], [2.67, 4.64, 39.49], [-0.01, 3.1, 38.99], [4.42, 1.41, 38.09], [1.91, 3.13, 38.09], [1.68, 0.1, 38.08], [2.67, 1.55, 37.31], [5.36, -0.0, 36.6], [3.42, 2.86, 35.82], [1.16, 1.54, 35.82], [3.44, 0.24, 35.82], [-0.01, 3.1, 35.04], [2.67, 1.55, 34.33], [-0.75, 4.6, 33.55], [1.66, 2.99, 33.55], [-0.94, 1.71, 33.55], [5.35, 0.0, 32.66], [-0.01, 3.1, 32.15], [3.41, 3.14, 31.25], [3.68, 0.11, 31.26], [0.92, 1.39, 31.25], [2.67, 1.55, 30.49], [5.35, -0.0, 29.77], [1.92, 0.23, 28.99], [4.19, 1.56, 28.99], [1.91, 2.86, 28.99], [-0.01, 3.1, 28.15], [2.67, 1.55, 27.51], [0.92, 1.63, 26.74], [0.79, 4.63, 26.74], [-1.74, 3.02, 26.74], [2.67, 4.64, 25.9]], "largest_force_eV_per_A": 0.058}, "notes_on_the_results": {"warnings": ["In the slab of Mg₄Ta₂O₉, the elements' potentials have shifted from the bulk's by amounts that differ by 0.40 eV, and their mean places its edges."]}, "run_times": ["structure search with the learned potential PET-MAD and D3 (84 atoms): 279 s on 16 vCPUs (AMD EPYC).", "r²SCAN+rVV10 potentials and edges of a bulk crystal in our DFT code, 2 runs (13 to 30 atoms): 6 to 8 s each on 16 vCPUs (AMD EPYC).", "HSE06 band edges of a bulk crystal in our DFT code (13 atoms): 11 s on 16 vCPUs (AMD EPYC).", "HSE06 band edges of a bulk crystal in our DFT code (30 atoms): 26 s on 60 vCPUs (AMD EPYC).", "r²SCAN+rVV10 relaxation of a slab in our DFT code, 3 runs (39 to 84 atoms): 30 to 206 s each on 16 vCPUs (AMD EPYC).", "r²SCAN+rVV10 single point of a slab in our DFT code, 3 runs (39 to 84 atoms): 32 to 101 s each on 16 vCPUs (AMD EPYC)."]}